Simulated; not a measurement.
{"material": "amorphous Si₈₁Ta₁₄Y₅ oxide", "family": "silicate, aluminate and oxynitride glasses", "design": {"Al": 0, "Mg": 0, "Sr": 0, "La": 0, "Y": 5, "Sc": 0, "Ta": 14, "Ti": 0, "nitrogen": 0}, "nominal_atomic_percent": {"Si": 26.6, "Ta": 4.6, "Y": 1.64, "O": 67.16}, "method": "One small cell of this glass, which a learned potential quenched from the melt. r²SCAN in the DFT code relaxed the atoms without spin, in a cell whose volume the potential had set, and HSE06 was run on the result. A gap lies between a cell's highest filled and lowest empty levels at Γ, so tail and defect states count. The formation energy is from the elements' crystals and O₂ and N₂ molecules, with no correction. The quench is many orders of magnitude faster than any real melt's, and the glass has no hydrogen or pores, so a deposited film may be denser or lighter. This composition may crystallise or unmix when it is really melted.", "check_against_measurements": "None of these values has been checked against measurements.", "atoms_in_the_cell": {"O": 55, "Si": 21, "Ta": 4, "Y": 2}, "shows_crystalline_order": false, "formation_energy_ev_per_atom": -2.987, "r2scan_gap_ev": 4.497, "hse06_gap_ev": 5.644, "relaxation": {"converged": true, "steps": 8, "energy_change_ev": -0.159, "largest_force_left_ev_per_angstrom": 0.031}, "structure_from_the_learned_potential": {"cubic_cell_side_angstrom": 10.846, "positions_angstrom": {"O": [[7.022, 4.084, 8.238], [9.033, 5.705, 8.856], [5.479, 6.842, 3.819], [9.613, 1.772, 9.944], [5.878, 0.936, 1.776], [1.418, 6.573, 6.93], [7.335, 6.324, 6.96], [4.046, 9.676, 5.704], [0.184, 0.726, 1.131], [6.868, 1.531, 9.437], [8.575, 10.698, 8.613], [7.889, 0.363, 3.373], [6.23, 8.742, 6.771], [2.579, 2.807, 5.702], [3.725, 4.143, 3.682], [2.866, 6.985, 9.117], [1.566, 3.499, 8.051], [5.158, 9.223, 10.696], [0.384, 4.938, 9.983], [4.703, 5.272, 8.426], [10.632, 0.452, 3.815], [1.838, 9.914, 3.468], [1.383, 7.576, 4.535], [8.089, 0.343, 0.587], [8.3, 1.869, 5.643], [1.255, 2.51, 10.425], [2.93, 4.566, 10.171], [10.69, 10.028, 7.081], [5.25, 0.061, 7.841], [6.597, 4.209, 3.738], [8.665, 10.16, 5.748], [8.424, 5.258, 2.221], [9.397, 8.103, 2.99], [0.698, 0.028, 9.497], [3.5, 6.318, 5.333], [7.918, 2.634, 2.035], [2.864, 0.593, 1.496], [4.476, 9.396, 2.382], [10.839, 2.522, 6.104], [1.38, 4.88, 4.722], [6.617, 7.653, 9.161], [4.429, 0.893, 10.187], [9.047, 4.285, 6.614], [9.758, 6.828, 0.286], [4.826, 6.523, 10.737], [1.775, 0.931, 7.305], [6.257, 0.218, 5.45], [7.028, 7.633, 0.898], [5.389, 4.339, 6.157], [8.68, 8.36, 7.63], [4.858, 2.627, 8.19], [9.26, 3.665, 4.095], [1.668, 2.547, 3.257], [0.269, 7.422, 9.047], [1.999, 9.1, 7.967]], "Si": [[0.24, 1.26, 10.465], [8.142, 5.087, 7.663], [1.46, 2.45, 6.811], [8.03, 3.902, 3.049], [10.289, 6.205, 9.713], [7.764, 0.482, 4.993], [9.09, 9.874, 7.335], [8.257, 0.867, 9.873], [1.877, 6.297, 5.389], [1.552, 3.874, 9.638], [2.32, 3.591, 4.299], [7.15, 7.781, 7.651], [3.833, 5.819, 9.646], [9.397, 3.074, 5.605], [1.659, 7.53, 8.224], [7.485, 1.063, 1.946], [5.473, 4.044, 7.746], [5.334, 1.252, 8.922], [5.86, 7.79, 10.59], [1.144, 10.468, 8.0], [5.376, 10.105, 6.447]], "Ta": [[8.609, 7.044, 1.724], [4.525, 10.686, 1.037], [1.276, 0.74, 2.697], [5.093, 5.196, 4.489]], "Y": [[10.721, 9.245, 4.389], [3.592, 8.468, 4.07]]}}, "structure_relaxed_by_dft": {"cubic_cell_side_angstrom": 10.846, "positions_angstrom": {"O": [[7.025, 4.093, 8.243], [9.051, 5.699, 8.816], [5.434, 6.787, 3.753], [9.615, 1.782, 9.939], [5.873, 0.97, 1.802], [1.476, 6.575, 6.952], [7.322, 6.337, 6.967], [4.051, 9.659, 5.685], [0.148, 0.722, 1.132], [6.862, 1.553, 9.425], [8.562, 10.709, 8.614], [7.894, 0.385, 3.375], [6.23, 8.757, 6.784], [2.59, 2.81, 5.719], [3.68, 4.146, 3.649], [2.86, 6.993, 9.172], [1.584, 3.489, 8.055], [5.131, 9.241, 10.688], [0.414, 4.942, 9.937], [4.715, 5.308, 8.449], [10.618, 0.436, 3.827], [1.792, 9.873, 3.38], [1.416, 7.578, 4.569], [8.081, 0.361, 0.581], [8.296, 1.875, 5.655], [1.265, 2.509, 10.439], [2.952, 4.554, 10.183], [10.694, 9.999, 7.116], [5.236, 0.086, 7.823], [6.62, 4.172, 3.772], [8.674, 10.167, 5.759], [8.406, 5.261, 2.256], [9.382, 8.087, 2.911], [0.708, 0.036, 9.511], [3.526, 6.28, 5.304], [7.937, 2.638, 2.022], [2.864, 0.583, 1.537], [4.501, 9.408, 2.371], [10.841, 2.525, 6.111], [1.377, 4.884, 4.754], [6.616, 7.654, 9.185], [4.424, 0.905, 10.181], [9.027, 4.301, 6.57], [9.764, 6.789, 0.259], [4.818, 6.531, 10.774], [1.763, 0.917, 7.297], [6.263, 0.211, 5.437], [7.011, 7.653, 0.919], [5.386, 4.366, 6.177], [8.672, 8.363, 7.639], [4.842, 2.655, 8.194], [9.289, 3.63, 4.076], [1.632, 2.523, 3.311], [0.266, 7.441, 9.033], [2.025, 9.109, 7.985]], "Si": [[0.234, 1.27, 10.468], [8.131, 5.09, 7.639], [1.467, 2.444, 6.819], [8.033, 3.88, 3.065], [10.305, 6.2, 9.676], [7.773, 0.486, 4.995], [9.092, 9.879, 7.342], [8.248, 0.891, 9.865], [1.914, 6.293, 5.405], [1.583, 3.865, 9.638], [2.302, 3.59, 4.315], [7.142, 7.791, 7.668], [3.841, 5.823, 9.682], [9.4, 3.067, 5.596], [1.68, 7.536, 8.242], [7.477, 1.075, 1.947], [5.471, 4.069, 7.755], [5.316, 1.27, 8.919], [5.833, 7.814, 10.605], [1.145, 10.463, 8.017], [5.367, 10.113, 6.437]], "Ta": [[8.591, 7.012, 1.677], [4.52, 10.711, 1.06], [1.243, 0.735, 2.701], [5.075, 5.161, 4.465]], "Y": [[10.752, 9.216, 4.33], [3.641, 8.421, 4.036]]}}, "run_times": ["a learned potential's quench at 7 K/ps in LAMMPS, 4 melts to a run, 4 runs (399 to 402 atoms): 3,574 to 4,362 s each on 4 vCPUs (AMD EPYC).", "a learned potential's quench of 6 small cells in LAMMPS (82 atoms): 212 s on 4 vCPUs (AMD EPYC).", "r²SCAN relaxation, 6 runs (79 to 82 atoms): 26 to 124 s each on 16 vCPUs (AMD EPYC).", "r²SCAN single point, 6 runs (79 to 82 atoms): 6 to 8 s each on 16 vCPUs (AMD EPYC).", "HSE06 single point, 6 runs (79 to 82 atoms): 12 to 34 s each on 16 vCPUs (AMD EPYC, Intel Xeon)."]}